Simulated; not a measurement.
{"material": "Fm-3m NaBr(100) on Fm-3m Mg₂Sn(111)", "family": "junctions of semiconductors and insulators", "design": {"substrate": "Mg2Sn", "film": "NaBr", "fit": 1}, "method": "One abrupt interface between two stoichiometric slabs in vacuum, at 0 K, with the film strained to the substrate. Indices are on the axes of each space group's standard setting. Each crystal was relaxed beforehand in r²SCAN+rVV10 in VASP. The learned potential PET-MAD ranked its faces and endings, and with D3 chose the arrangement, and but for magnetic metals and some other magnets set the film's thinning and inner displacements and each slab's far face, which DFT holds as they are. r²SCAN+rVV10 in our DFT code (PAW, 480 eV, dipole correction) relaxed up to 6 Å on each side of the interface, and the same atoms of each slab alone, for up to three pairs of endings. The values are those of the pair with the highest work of separation less the cost of its two cuts, which is the potential's less what the bare slabs gain in DFT. Band edges are those of the unstrained bulk crystals in HSE06, plus any spin–orbit shift from r²SCAN in VASP, lined up by the atoms' potentials in each slab's middle, and followed to the interface along any field there.", "check_against_measurements": {"summary": "The valence offsets were compared with published measurements on 103 pairs, whatever face was measured, and the conduction offsets on 40, many of them derived from measured gaps. They were 0.91 and 0.93 eV off (root mean square). Half of the valence offsets were within 0.38 eV, but 19 missed by over 1 eV, and the worst by 3.9 eV. Sorted afterwards, those with a face that is said to be made neutral by a partly filled plane, or with a warning of a field, did no better than predicting no change, and those with a gap of over 6 eV were about 1.2 eV off. The work and the dipole are unchecked. About a fifth of the library was added after this comparison: most of its magnets, ordered alloys and semimetals, every crystal of over 24 atoms, and those with Pr, Nd or a noble gas.", "properties": {"valence offset": {"bar": "missed, with a mean error in a change of 0.92 eV, against a bar of 0.35 and 1.76 for predicting no change", "least_change_taken_as_resolved": "0.95 eV"}, "conduction offset": {"bar": "missed, with a mean error in a change of 0.70 eV, against a bar of 0.35 and 1.42 for predicting no change", "least_change_taken_as_resolved": "0.95 eV"}}}, "known_limit": "Our DFT code often warns that a k-mesh, which is shifted off Γ, lacks the crystal's symmetry. For 107 bulk crystals with that warning, the HSE06 gaps were within 0.1 eV of VASP's. Its effect on the slabs is untested.", "warnings": ["Nothing tests how far the two crystals would react in time, or whether this interface could be grown. Other faces, endings or oxygen contents can give very different values."], "caution": "Some of these results are doubtful; see the notes after them.", "substrate": {"formula": "Mg2Sn", "space_group": "Fm-3m", "lattice_lengths_A": [6.737, 6.737, 6.737], "face": "(111)", "cells_in_the_ending": 1, "outer_planes_before_relaxing": "Mg, Sn at 1.0 Å, Mg at 1.9 Å", "on_the_relaxed_bare_face": "each element's outermost atom lies at a depth of 0.0 Å for Mg and 0.6 Å for Sn", "hse06_gap_eV": 0.04, "r2scan_rvv10_gap_without_spin_orbit_coupling_eV": 0.2, "spin_orbit_coupling_included": true, "bare_ionisation_energy_eV": 3.21, "bare_electron_affinity_eV": 3.17}, "film": {"formula": "NaBr", "space_group": "Fm-3m", "lattice_lengths_A": [5.89, 5.89, 5.89], "face": "(100)", "cells_in_the_ending": 1, "outer_planes_before_relaxing": "NaBr, NaBr at 2.9 Å", "on_the_relaxed_bare_face": "each element's outermost atom lies at a depth of 0.0 Å for Br and 0.1 Å for Na", "note": "The lattice lengths are the unstrained crystal's, and the bare levels the strained film's.", "hse06_gap_eV": 5.34, "r2scan_rvv10_gap_without_spin_orbit_coupling_eV": 5.01, "spin_orbit_coupling_included": true, "bare_ionisation_energy_eV": 6.88, "bare_electron_affinity_eV": 1.55}, "fit": "8 cells of NaBr(100) on 7 of Mg₂Sn(111), with [01-1] along [1-21], in 137.6 Å² and 238 atoms; the film is strained by +0.1% and −0.9% in the plane and +0.4% along its normal", "values": {"valence_offset_eV": -4.54, "conduction_offset_eV": 0.76, "work_of_separation_J_per_m2": 0.4, "shortest_distance_across_A": 2.75, "interface_dipole_eV": -0.87, "alignment": "straddling (type I), with the lower conduction edge in Mg₂Sn and the higher valence edge in Mg₂Sn"}, "standard_errors": {}, "definitions": {"valence_offset_eV": "The film's valence edge less the substrate's.", "conduction_offset_eV": "The film's conduction edge less the substrate's.", "work_of_separation_J_per_m2": "The energy to part the interface into two relaxed slabs, with the film still strained.", "shortest_distance_across_A": "The shortest distance between an atom of the substrate and one of the film.", "interface_dipole_eV": "How far joining raises the film's levels against the substrate's, from where a common vacuum level puts them."}, "search": ["the learned potential PET-MAD, with D3's dispersion, relaxed 32 placings, and has a work of separation of 0.55 J/m² for this one", "Mg₂Sn ends, before relaxing and in one cell of its face, in Mg, Sn at 1.0 Å, Mg at 1.9 Å", "NaBr ends, before relaxing and in one cell of its face, in NaBr, NaBr at 2.9 Å"], "other_endings": [], "bonding": "shortest distance across 2.75 Å (Br–Mg, the film's atom first); contacts within 1.17 times their covalent radii and 0.7 Å of both atoms' shortest: Br–Mg 3.6 per nm² at 2.75–2.99 Å, Na–Mg 2.9 per nm² at 3.47–3.54 Å, Na–Sn 2.2 per nm² at 3.47–3.54 Å", "structure": {"cell_A": [[0.0, 8.252, 0.0], [-16.674, -4.126, 0.0], [0.0, 0.0, 56.0]], "symbols": "Mg Sn Mg Mg Sn Mg Mg Sn Mg Mg Sn Mg Mg Sn Mg Mg Sn Mg Mg Sn Mg Mg Sn Mg Mg Sn Mg Mg Sn Mg Mg Sn Mg Mg Sn Mg Mg Sn Mg Mg Sn Mg Mg Sn Mg Mg Sn Mg Mg Sn Mg Mg Sn Mg Mg Sn Mg Mg Sn Mg Mg Sn Mg Mg Sn Mg Mg Sn Mg Mg Sn Mg Mg Sn Mg Mg Sn Mg Mg Sn Mg Mg Sn Mg Mg Sn Mg Mg Sn Mg Mg Sn Mg Mg Sn Mg Mg Sn Mg Mg Sn Mg Mg Sn Mg Mg Sn Mg Mg Sn Mg Mg Sn Mg Mg Sn Mg Mg Sn Mg Mg Sn Mg Mg Sn Mg Na Br Na Br Na Br Na Br Na Br Na Br Na Br Na Br Na Br Na Br Na Br Na Br Na Br Na Br Na Br Na Br Na Br Na Br Na Br Na Br Na Br Na Br Na Br Na Br Na Br Na Br Na Br Na Br Na Br Na Br Na Br Na Br Na Br Na Br Na Br Na Br Na Br Na Br Na Br Na Br Na Br Na Br Na Br Na Br Na Br Na Br Na Br Na Br Na Br Na Br Na Br Na Br Na Br Na Br Na Br Na Br", "substrate_atoms": 126, "positions_from_the_learned_potential_A": [[-14.29, -0.0, 7.2], [-11.91, 1.37, 7.85], [-14.29, 2.75, 8.94], [-11.91, 1.37, 10.82], [-14.29, 2.75, 11.83], [-14.29, -0.0, 12.8], [-14.29, 2.75, 14.75], [-14.29, -0.0, 15.72], [-11.91, 1.38, 16.69], [-14.29, -0.0, 18.64], [-11.91, 1.38, 19.61], [-14.29, 2.75, 20.58], [-11.91, 1.38, 22.53], [-14.29, 2.75, 23.5], [-14.31, -0.0, 24.51], [-14.27, 2.77, 26.4], [-14.38, 0.02, 27.42], [-12.07, 1.43, 28.27], [-9.53, -0.0, 7.2], [-7.15, 1.37, 7.85], [-9.53, 2.75, 8.94], [-7.14, 1.37, 10.82], [-9.53, 2.75, 11.83], [-9.53, -0.0, 12.8], [-9.53, 2.75, 14.75], [-9.53, -0.0, 15.72], [-7.15, 1.38, 16.69], [-9.53, -0.0, 18.64], [-7.15, 1.38, 19.61], [-9.53, 2.75, 20.58], [-7.15, 1.38, 22.53], [-9.53, 2.75, 23.5], [-9.54, 0.0, 24.53], [-9.54, 2.77, 26.41], [-9.59, 0.03, 27.46], [-7.17, 1.41, 28.07], [-11.91, 4.13, 7.2], [-9.53, 5.5, 7.85], [-11.91, -1.38, 8.94], [-9.53, 5.5, 10.82], [-11.91, -1.38, 11.83], [-11.91, 4.13, 12.8], [-11.91, -1.38, 14.75], [-11.91, 4.13, 15.72], [-9.53, 5.5, 16.69], [-11.91, 4.13, 18.64], [-9.53, 5.5, 19.61], [-11.91, -1.38, 20.58], [-9.53, 5.5, 22.53], [-11.91, -1.38, 23.5], [-11.9, 4.13, 24.51], [-11.92, -1.35, 26.41], [-11.85, 4.14, 27.43], [-9.47, 5.55, 28.26], [-4.76, -0.0, 7.2], [-2.38, 1.37, 7.85], [-4.76, 2.75, 8.94], [-2.38, 1.37, 10.82], [-4.76, 2.75, 11.83], [-4.76, -0.0, 12.8], [-4.76, 2.75, 14.75], [-4.76, -0.0, 15.72], [-2.38, 1.38, 16.69], [-4.76, -0.0, 18.64], [-2.38, 1.38, 19.61], [-4.76, 2.75, 20.58], [-2.38, 1.38, 22.53], [-4.76, 2.75, 23.5], [-4.76, 0.0, 24.54], [-4.74, 2.77, 26.42], [-4.72, 0.03, 27.48], [-2.21, 1.44, 28.27], [-7.14, 4.13, 7.2], [-4.76, 5.5, 7.85], [-7.14, -1.38, 8.94], [-4.76, 5.5, 10.82], [-7.15, -1.38, 11.83], [-7.15, 4.13, 12.8], [-7.15, -1.38, 14.75], [-7.15, 4.13, 15.72], [-4.76, 5.5, 16.69], [-7.15, 4.13, 18.64], [-4.76, 5.5, 19.61], [-7.15, -1.38, 20.58], [-4.76, 5.5, 22.53], [-7.15, -1.38, 23.5], [-7.14, 4.12, 24.52], [-7.14, -1.37, 26.41], [-7.14, 4.15, 27.44], [-4.79, 5.54, 28.27], [-16.67, 4.13, 7.2], [-14.29, -2.75, 7.85], [-16.67, -1.38, 8.94], [-14.29, -2.75, 10.82], [0.0, 2.75, 11.83], [0.0, 0.0, 12.8], [0.0, 2.75, 14.75], [0.0, 0.0, 15.72], [-14.29, -2.75, 16.69], [0.0, 0.0, 18.64], [-14.29, -2.75, 19.61], [0.0, 2.75, 20.58], [-14.29, -2.75, 22.53], [-0.0, 2.75, 23.5], [-16.66, 4.13, 24.51], [-0.01, 2.77, 26.4], [-16.58, 4.15, 27.42], [-14.16, -2.7, 28.24], [-2.38, 4.13, 7.2], [-0.0, 5.5, 7.85], [-2.38, 6.87, 8.94], [-16.67, 1.37, 10.82], [-2.38, 6.88, 11.83], [-2.38, 4.13, 12.8], [-2.38, 6.88, 14.75], [-2.38, 4.13, 15.72], [-0.0, 5.5, 16.69], [-2.38, 4.13, 18.64], [0.0, 5.5, 19.61], [-2.38, 6.88, 20.58], [0.0, 5.5, 22.53], [-2.38, 6.88, 23.5], [-2.39, 4.13, 24.52], [-2.36, 6.91, 26.41], [-2.43, 4.15, 27.44], [-0.11, 5.56, 28.24], [-7.07, -0.41, 48.67], [-9.16, 1.65, 48.8], [-9.15, 1.66, 45.8], [-7.07, -0.41, 45.76], [-7.07, -0.4, 42.82], [-9.16, 1.66, 42.82], [-9.16, 1.66, 39.87], [-7.07, -0.4, 39.87], [-7.07, -0.4, 36.91], [-9.16, 1.66, 36.91], [-9.14, 1.68, 34.03], [-7.07, -0.43, 33.94], [-7.05, -0.4, 31.11], [-9.05, 1.68, 31.07], [-7.07, 3.72, 48.67], [-9.16, 5.78, 48.8], [-9.15, 5.79, 45.8], [-7.07, 3.72, 45.76], [-7.07, 3.72, 42.82], [-9.16, 5.79, 42.82], [-9.16, 5.79, 39.87], [-7.07, 3.72, 39.87], [-7.07, 3.72, 36.91], [-9.16, 5.79, 36.91], [-9.16, 5.77, 34.09], [-7.08, 3.76, 33.91], [-7.07, 3.72, 30.97], [-9.16, 5.75, 30.95], [-11.24, -0.41, 48.67], [-13.32, 1.65, 48.8], [-13.32, 1.66, 45.8], [-11.24, -0.41, 45.76], [-11.24, -0.4, 42.82], [-13.33, 1.66, 42.82], [-13.33, 1.66, 39.87], [-11.24, -0.4, 39.87], [-11.24, -0.4, 36.91], [-13.33, 1.66, 36.91], [-13.3, 1.66, 34.03], [-11.24, -0.42, 33.89], [-11.09, -0.42, 31.06], [-13.1, 1.62, 30.88], [-11.24, 3.72, 48.67], [-13.32, -2.47, 48.8], [-13.32, -2.46, 45.8], [-11.24, 3.72, 45.76], [-11.24, 3.72, 42.82], [-13.33, -2.47, 42.82], [-13.33, -2.47, 39.87], [-11.24, 3.72, 39.87], [-11.24, 3.72, 36.91], [-13.33, -2.47, 36.91], [-13.34, -2.48, 34.05], [-11.26, 3.74, 33.86], [-11.22, 3.73, 30.95], [-13.45, -2.52, 30.9], [-15.41, -0.41, 48.67], [-0.82, 5.78, 48.8], [-0.81, 5.79, 45.8], [-15.41, -0.41, 45.76], [-15.41, -0.4, 42.82], [-0.82, 5.79, 42.82], [-0.82, 5.79, 39.87], [-15.41, -0.4, 39.87], [-15.41, -0.4, 36.91], [-0.82, 5.79, 36.91], [-0.8, 5.77, 34.06], [-15.4, -0.41, 33.82], [-15.34, -0.41, 30.9], [-0.73, 5.73, 30.91], [-15.41, 3.72, 48.67], [-0.82, 1.65, 48.8], [-0.81, 1.66, 45.8], [-15.41, 3.72, 45.76], [-15.41, 3.72, 42.82], [-0.82, 1.66, 42.82], [-0.82, 1.66, 39.87], [-15.41, 3.72, 39.87], [-15.41, 3.72, 36.91], [-0.82, 1.66, 36.91], [-0.85, 1.66, 34.02], [-15.42, 3.71, 33.82], [-15.52, 3.72, 30.92], [-1.05, 1.64, 30.89], [-2.9, 3.72, 48.67], [-4.99, 5.78, 48.8], [-4.98, 5.79, 45.8], [-2.9, 3.72, 45.76], [-2.9, 3.72, 42.82], [-4.99, 5.79, 42.82], [-4.99, 5.79, 39.87], [-2.9, 3.72, 39.87], [-2.9, 3.72, 36.91], [-4.99, 5.79, 36.91], [-4.99, 5.77, 34.09], [-2.89, 3.75, 33.88], [-2.94, 3.74, 30.96], [-5.0, 5.75, 30.96], [-2.9, -0.41, 48.67], [-4.99, 1.65, 48.8], [-4.98, 1.66, 45.8], [-2.9, -0.41, 45.76], [-2.9, -0.4, 42.82], [-4.99, 1.66, 42.82], [-4.99, 1.66, 39.87], [-2.9, -0.4, 39.87], [-2.9, -0.4, 36.91], [-4.99, 1.66, 36.91], [-5.0, 1.68, 34.05], [-2.9, -0.43, 33.91], [-3.05, -0.42, 31.08], [-5.05, 1.7, 31.11]], "relaxed_positions_A": [[-14.29, -0.0, 7.2], [-11.91, 1.37, 7.85], [-14.29, 2.75, 8.94], [-11.91, 1.37, 10.82], [-14.29, 2.75, 11.83], [-14.29, 0.0, 12.8], [-14.29, 2.75, 14.75], [-14.29, 0.0, 15.72], [-11.91, 1.38, 16.69], [-14.29, 0.0, 18.64], [-11.91, 1.38, 19.61], [-14.29, 2.75, 20.58], [-11.91, 1.38, 22.53], [-14.29, 2.75, 23.5], [-14.31, -0.0, 24.5], [-14.29, 2.78, 26.4], [-14.37, 0.03, 27.45], [-12.03, 1.43, 28.2], [-9.53, -0.0, 7.2], [-7.15, 1.37, 7.85], [-9.53, 2.75, 8.94], [-7.14, 1.37, 10.82], [-9.53, 2.75, 11.83], [-9.53, 0.0, 12.8], [-9.53, 2.75, 14.75], [-9.53, 0.0, 15.72], [-7.15, 1.38, 16.69], [-9.53, 0.0, 18.64], [-7.15, 1.38, 19.61], [-9.53, 2.75, 20.58], [-7.15, 1.38, 22.53], [-9.53, 2.75, 23.5], [-9.54, 0.0, 24.51], [-9.55, 2.78, 26.4], [-9.59, 0.03, 27.48], [-7.16, 1.4, 28.0], [-11.91, 4.13, 7.2], [-9.53, 5.5, 7.85], [-11.91, -1.38, 8.94], [-9.53, 5.5, 10.82], [-11.91, -1.38, 11.83], [-11.91, 4.13, 12.8], [-11.91, -1.38, 14.75], [-11.91, 4.13, 15.72], [-9.53, 5.5, 16.69], [-11.91, 4.13, 18.64], [-9.53, 5.5, 19.61], [-11.91, -1.38, 20.58], [-9.53, 5.5, 22.53], [-11.91, -1.38, 23.5], [-11.9, 4.12, 24.5], [-11.92, -1.35, 26.4], [-11.86, 4.15, 27.46], [-9.48, 5.54, 28.25], [-4.76, -0.0, 7.2], [-2.38, 1.37, 7.85], [-4.76, 2.75, 8.94], [-2.38, 1.37, 10.82], [-4.76, 2.75, 11.83], [-4.76, 0.0, 12.8], [-4.76, 2.75, 14.75], [-4.76, 0.0, 15.72], [-2.38, 1.38, 16.69], [-4.76, 0.0, 18.64], [-2.38, 1.38, 19.61], [-4.76, 2.75, 20.58], [-2.38, 1.38, 22.53], [-4.76, 2.75, 23.5], [-4.76, 0.0, 24.51], [-4.75, 2.79, 26.4], [-4.72, 0.03, 27.48], [-2.27, 1.43, 28.16], [-7.14, 4.13, 7.2], [-4.76, 5.5, 7.85], [-7.14, -1.38, 8.94], [-4.76, 5.5, 10.82], [-7.15, -1.38, 11.83], [-7.15, 4.13, 12.8], [-7.15, -1.38, 14.75], [-7.15, 4.13, 15.72], [-4.76, 5.5, 16.69], [-7.15, 4.13, 18.64], [-4.76, 5.5, 19.61], [-7.15, -1.38, 20.58], [-4.76, 5.5, 22.53], [-7.15, -1.38, 23.5], [-7.15, 4.12, 24.5], [-7.15, -1.38, 26.41], [-7.14, 4.14, 27.46], [-4.79, 5.54, 28.26], [-16.67, 4.13, 7.2], [-14.29, -2.75, 7.85], [-16.67, -1.38, 8.94], [-14.29, -2.75, 10.82], [0.0, 2.75, 11.83], [0.0, 0.0, 12.8], [0.0, 2.75, 14.75], [0.0, 0.0, 15.72], [-14.29, -2.75, 16.69], [0.0, 0.0, 18.64], [-14.29, -2.75, 19.61], [0.0, 2.75, 20.58], [-14.29, -2.75, 22.53], [0.0, 2.75, 23.5], [-16.66, 4.12, 24.5], [0.0, 2.78, 26.4], [-16.6, 4.15, 27.46], [-14.18, -2.7, 28.23], [-2.38, 4.13, 7.2], [-0.0, 5.5, 7.85], [-2.38, 6.87, 8.94], [-16.67, 1.37, 10.82], [-2.38, 6.88, 11.83], [-2.38, 4.13, 12.8], [-2.38, 6.88, 14.75], [-2.38, 4.13, 15.72], [0.0, 5.5, 16.69], [-2.38, 4.13, 18.64], [0.0, 5.5, 19.61], [-2.38, 6.88, 20.58], [0.0, 5.5, 22.53], [-2.38, 6.88, 23.5], [-2.39, 4.12, 24.5], [-2.37, 6.89, 26.4], [-2.42, 4.15, 27.46], [-0.1, 5.55, 28.23], [-7.07, -0.41, 48.67], [-9.16, 1.65, 48.81], [-9.15, 1.66, 45.81], [-7.08, -0.41, 45.77], [-7.08, -0.41, 42.83], [-9.16, 1.65, 42.83], [-9.16, 1.65, 39.87], [-7.08, -0.41, 39.87], [-7.08, -0.41, 36.92], [-9.16, 1.65, 36.92], [-9.15, 1.67, 33.99], [-7.08, -0.44, 33.97], [-7.07, -0.38, 31.05], [-9.11, 1.69, 31.13], [-7.07, 3.71, 48.67], [-9.16, 5.78, 48.81], [-9.15, 5.78, 45.81], [-7.08, 3.71, 45.77], [-7.08, 3.72, 42.83], [-9.16, 5.78, 42.83], [-9.16, 5.78, 39.87], [-7.08, 3.72, 39.87], [-7.08, 3.72, 36.92], [-9.16, 5.78, 36.92], [-9.17, 5.76, 34.01], [-7.08, 3.75, 33.96], [-7.08, 3.7, 30.9], [-9.17, 5.75, 30.99], [-11.24, -0.41, 48.67], [-13.33, 1.65, 48.81], [-13.32, 1.66, 45.81], [-11.25, -0.41, 45.77], [-11.25, -0.41, 42.83], [-13.33, 1.65, 42.83], [-13.33, 1.65, 39.87], [-11.25, -0.41, 39.87], [-11.25, -0.41, 36.92], [-13.33, 1.65, 36.92], [-13.31, 1.65, 33.95], [-11.25, -0.43, 33.94], [-11.13, -0.41, 31.0], [-13.19, 1.64, 30.96], [-11.24, 3.71, 48.67], [-13.33, -2.48, 48.81], [-13.32, -2.47, 45.81], [-11.25, 3.71, 45.77], [-11.25, 3.72, 42.83], [-13.33, -2.47, 42.83], [-13.33, -2.47, 39.87], [-11.25, 3.72, 39.87], [-11.25, 3.72, 36.92], [-13.33, -2.47, 36.92], [-13.35, -2.48, 33.98], [-11.26, 3.74, 33.94], [-11.24, 3.72, 30.92], [-13.43, -2.5, 30.95], [-15.41, -0.41, 48.67], [-0.82, 5.78, 48.81], [-0.82, 5.78, 45.81], [-15.41, -0.41, 45.77], [-15.41, -0.41, 42.83], [-0.82, 5.78, 42.83], [-0.82, 5.78, 39.87], [-15.41, -0.41, 39.87], [-15.41, -0.41, 36.92], [-0.82, 5.78, 36.92], [-0.81, 5.77, 33.99], [-15.41, -0.41, 33.9], [-15.36, -0.41, 30.9], [-0.76, 5.75, 30.96], [-15.41, 3.71, 48.67], [-0.82, 1.65, 48.81], [-0.82, 1.66, 45.81], [-15.41, 3.71, 45.77], [-15.41, 3.72, 42.83], [-0.82, 1.65, 42.83], [-0.82, 1.65, 39.87], [-15.41, 3.72, 39.87], [-15.41, 3.72, 36.92], [-0.82, 1.65, 36.92], [-0.85, 1.66, 33.95], [-15.42, 3.71, 33.9], [-15.5, 3.71, 30.91], [-0.97, 1.65, 30.99], [-2.91, 3.71, 48.67], [-4.99, 5.78, 48.81], [-4.99, 5.78, 45.81], [-2.91, 3.71, 45.77], [-2.91, 3.72, 42.83], [-4.99, 5.78, 42.83], [-4.99, 5.78, 39.87], [-2.91, 3.72, 39.87], [-2.91, 3.72, 36.92], [-4.99, 5.78, 36.92], [-4.99, 5.76, 34.02], [-2.9, 3.74, 33.94], [-2.92, 3.72, 30.92], [-5.0, 5.76, 30.99], [-2.91, -0.41, 48.67], [-4.99, 1.65, 48.81], [-4.99, 1.66, 45.81], [-2.91, -0.41, 45.77], [-2.91, -0.41, 42.83], [-4.99, 1.65, 42.83], [-4.99, 1.65, 39.87], [-2.91, -0.41, 39.87], [-2.91, -0.41, 36.92], [-4.99, 1.65, 36.92], [-5.0, 1.67, 34.0], [-2.91, -0.44, 33.95], [-3.02, -0.41, 31.02], [-5.03, 1.7, 31.15]], "largest_force_eV_per_A": 0.053}, "notes_on_the_results": {"warnings": ["r²SCAN all but closes Mg₂Sn's gap, so its edges are less sure."]}, "run_times": ["structure search with the learned potential PET-MAD and D3 (238 atoms): 205 s on 16 vCPUs (AMD EPYC).", "r²SCAN+rVV10 potentials and edges of a bulk crystal in our DFT code, 2 runs (2 to 3 atoms): 4 s each on 16 vCPUs (AMD EPYC).", "HSE06 band edges of a bulk crystal in our DFT code, 2 runs (2 to 3 atoms): 5 to 6 s each on 16 vCPUs (AMD EPYC).", "r²SCAN+rVV10 relaxation of a slab in our DFT code, 3 runs (112 to 238 atoms): 62 to 944 s each on 16 vCPUs (AMD EPYC, Intel Xeon).", "r²SCAN+rVV10 single point of a slab in our DFT code (238 atoms): 324 s on 60 vCPUs (Intel Xeon).", "r²SCAN+rVV10 single point of a slab in our DFT code, 2 runs (112 to 126 atoms): 65 to 186 s each on 16 vCPUs (AMD EPYC)."]}